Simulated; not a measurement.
{"formula": "Ra2Ag5CmS6", "space_group": "C2/m", "property": "orbital make-up of the electronic states", "method": {"name": "r²SCAN, with Löwdin's projections of the states", "program": "our DFT code", "known_error": "In our tests on 61 crystals, our DFT code and VASP agreed within 0.05 eV on a centre and 1 point on a share nine times in ten, but another choice of orbitals often changes a share by 10 to 60% of itself, and typically moves a centre by 0.1 eV, or by 0.3 for an early metal's d and 0.7 for a metal's p."}, "notes": ["Our DFT code projects the states on free atoms' orbitals, made orthogonal by Löwdin's method, and our own script averages over energy, so counts and shares are approximate.", "A shell's centre is the mean energy of the middle 80% of its filled states, over all its element's atoms, and its marks are the means around their 10% and 90% points. Its count includes its share of the bonds, so a formally empty shell has one too.", "Energies are from the valence-band top, and states are counted down to −12 eV, or −17 for Cm 6d and S 3p. A shell may have gaps between its marks, so its centre is a mean and needn't be a level. Weight in a distant band can pull a mark far out, and the centre too.", "In reality the 5f states of Cm are much changed by spin–orbit coupling and by correlation, which are left out, so their figures are only a rough guide.", "The shares of the highest filled and the lowest empty state are means over any states that are degenerate with them. Those within 0.3 eV can differ, since a flatter band nearby can outweigh that state.", "The rest of the states lies in shells that aren't named, such as most elements' outer s, or in no orbital, as between the atoms. At the lowest empty state it is so large that the named shells are a poor description. Most metals' empty p shells aren't projected on, so their neighbours' counts and shares take in part of that weight.", "The empty d shell of Ra is projected on for the shares, and not for the counts.", "The d shells of Ra and Cm are wide enough to take in part of the neighbours' states, so their weight in the filled states can be too high.", "The remaining notes are on the crystal's structure and ground state.", "Nearly all the compounds of Cm and Ra from which the hull is built are copies of like elements' compounds, so a missing competing phase is likelier than usual.", "The gap in r²SCAN is typically 20 to 30% too narrow, by our tests.", "r²SCAN can choose the wrong magnetic order, or give one to a crystal that really has none."], "values": {"filled_shells": {"Ag 4d": {"electrons_per_atom": 9.8, "centre_eV": -3.59, "lower_mark_eV": -4.8, "upper_mark_eV": -1.8}, "Cm 6d": {"electrons_per_atom": 1.9, "centre_eV": null, "lower_mark_eV": null, "upper_mark_eV": -1.5}, "Cm 5f": {"electrons_per_atom": 7.2, "centre_eV": -2.88, "lower_mark_eV": -3.2, "upper_mark_eV": -2.1}, "S 3p": {"electrons_per_atom": 5.0, "centre_eV": -2.57, "lower_mark_eV": -4.8, "upper_mark_eV": -0.7}}, "shares_within_0.3_eV_of_the_valence_band_top_percent": {"S 3p": 64, "Ag 4d": 29, "Ra 6d": 2, "Cm 5f": 1, "Cm 6d": 1, "the rest": 3}, "shares_within_0.3_eV_of_the_conduction_band_bottom_percent": {"Cm 6d": 31, "Ra 6d": 21, "S 3p": 8, "Cm 5f": 7, "Ag 4d": 3, "the rest": 30}, "shares_of_the_highest_filled_state_percent": {"S 3p": 67, "Ag 4d": 28, "Cm 5f": 2, "Ra 6d": 2, "the rest": 2}, "shares_of_the_lowest_empty_state_percent": {"S 3p": 12, "Ag 4d": 7, "Cm 6d": 1, "the rest": 80}}, "structure": {"cell": {"a": 14.171, "b": 4.281, "c": 11.22, "beta": 94.09}, "sites": [["Ag", "2a", 0, 0, 0], ["Ag", "4i", 0.0223, 0, 0.2528], ["Ag", "4i", 0.3615, 0, 0.0401], ["Ra", "4i", 0.2508, 0, 0.7101], ["Cm", "2d", 0, 0.5, 0.5], ["S", "4i", 0.1259, 0, 0.4517], ["S", "4i", 0.1582, 0, 0.0923], ["S", "4i", 0.4199, 0, 0.2623]], "relaxed_in": "r²SCAN", "starting_structure": "a guess, made by putting other elements into another crystal's structure, with its cell estimated from like compounds, by learned potentials and a fit to DFT's volumes"}, "ground_state": {"method": "r²SCAN", "program": "our DFT code", "energy_above_hull_meV_per_atom": 0, "magnetic_order": "antiferromagnetic"}, "notes_on_the_results": {"notes": ["Part of Cm 6d lies far down, among the s bands, which pull its lower mark down to −12.5 eV, and can pull its centre too, which comes out at −4.24 eV, so neither is given as a value."]}, "run_times": {"this_property": ["Our DFT code, r²SCAN single point with density of states, 2 runs (28 atoms, 48 k-points, 280-point k-mesh for the density of states, spin-polarised): 5.2 to 6.8 min each on 16 vCPUs (Intel Xeon).", "Of these, the runs added for the analysis of the shells (methods run: r²SCAN) used 1.8 vCPU-hours.", "Of these, the runs added for the analysis of the band edges (methods run: r²SCAN) used 84 vCPU-minutes.", "A calculation may also rest on runs that weren't added for it."]}}